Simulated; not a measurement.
{"material": "Cmc2₁ Si₂N₂O(110) on R-3c ScBO₃(10-11)", "family": "junctions of semiconductors and insulators", "design": {"substrate": "ScBO3", "film": "Si2N2O", "fit": 1}, "method": "One abrupt interface between two stoichiometric slabs in vacuum, at 0 K, with the film strained to the substrate. Indices are on the axes of each space group's standard setting. Each crystal was relaxed beforehand in r²SCAN+rVV10 in VASP. The learned potential PET-MAD ranked its faces and endings, and with D3 chose the arrangement, and but for magnetic metals and some other magnets set the film's thinning and inner displacements and each slab's far face, which DFT holds as they are. r²SCAN+rVV10 in our DFT code (PAW, 480 eV, dipole correction) relaxed up to 6 Å on each side of the interface, and the same atoms of each slab alone, for up to three pairs of endings. The values are those of the pair with the highest work of separation less the cost of its two cuts, which is the potential's less what the bare slabs gain in DFT. Band edges are those of the unstrained bulk crystals in HSE06, plus any spin–orbit shift from r²SCAN in VASP, lined up by the atoms' potentials in each slab's middle, and followed to the interface along any field there.", "check_against_measurements": {"summary": "The valence offsets were compared with published measurements on 103 pairs, whatever face was measured, and the conduction offsets on 40, many of them derived from measured gaps. They were 0.91 and 0.93 eV off (root mean square). Half of the valence offsets were within 0.38 eV, but 19 missed by over 1 eV, and the worst by 3.9 eV. Sorted afterwards, those with a face that is said to be made neutral by a partly filled plane, or with a warning of a field, did no better than predicting no change, and those with a gap of over 6 eV were about 1.2 eV off. The work and the dipole are unchecked. About a fifth of the library was added after this comparison: most of its magnets, ordered alloys and semimetals, every crystal of over 24 atoms, and those with Pr, Nd or a noble gas.", "properties": {"valence offset": {"bar": "missed, with a mean error in a change of 0.92 eV, against a bar of 0.35 and 1.76 for predicting no change", "least_change_taken_as_resolved": "0.95 eV"}, "conduction offset": {"bar": "missed, with a mean error in a change of 0.70 eV, against a bar of 0.35 and 1.42 for predicting no change", "least_change_taken_as_resolved": "0.95 eV"}}}, "known_limit": "Our DFT code often warns that a k-mesh, which is shifted off Γ, lacks the crystal's symmetry. For 107 bulk crystals with that warning, the HSE06 gaps were within 0.1 eV of VASP's. Its effect on the slabs is untested.", "warnings": ["Nothing tests how far the two crystals would react in time, or whether this interface could be grown. Other faces, endings or oxygen contents can give very different values."], "caution": "Some of these results are doubtful; see the notes after them.", "substrate": {"formula": "ScBO3", "space_group": "R-3c", "lattice_lengths_A": [4.764, 4.764, 15.254], "face": "(10-11)", "cells_in_the_ending": 2, "outer_planes_before_relaxing": "ScO₂, B₂O₂ at 1.2 Å, Sc₂O₂ at 2.1 Å, O₂ at 2.3 Å", "on_the_relaxed_bare_face": "each element's outermost atom lies at a depth of 0.0 Å for O, 0.4 Å for Sc and 1.0 Å for B", "hse06_gap_eV": 6.32, "r2scan_rvv10_gap_without_spin_orbit_coupling_eV": 4.82, "spin_orbit_coupling_included": false, "bare_ionisation_energy_eV": 7.81, "bare_electron_affinity_eV": 1.5}, "film": {"formula": "Si2N2O", "space_group": "Cmc2_1", "lattice_lengths_A": [8.874, 5.489, 4.849], "face": "(110)", "cells_in_the_ending": 1, "outer_planes_before_relaxing": "SiN, O at 0.6 Å, N at 1.2 Å, Si₂ at 1.6 Å", "on_the_relaxed_bare_face": "each element's outermost atom lies at a depth of 0.0 Å for N, 0.4 Å for Si and 0.5 Å for O", "note": "The lattice lengths are the unstrained crystal's, and the bare levels the strained film's.", "hse06_gap_eV": 6.65, "r2scan_rvv10_gap_without_spin_orbit_coupling_eV": 5.54, "spin_orbit_coupling_included": false, "bare_ionisation_energy_eV": 7.83, "bare_electron_affinity_eV": 1.18}, "fit": "2 cells of Si₂N₂O(110) on 2 of ScBO₃(10-11), with [001] along [1-210], in 50.2 Å² and 180 atoms; the film is strained by +1.0% and −1.7% in the plane and −0.2% along its normal", "values": {"valence_offset_eV": 0.97, "conduction_offset_eV": 1.3, "work_of_separation_J_per_m2": 2.06, "shortest_distance_across_A": 1.61, "interface_dipole_eV": 0.99, "alignment": "staggered (type II), with the lower conduction edge in ScBO₃ and the higher valence edge in Si₂N₂O"}, "standard_errors": {}, "definitions": {"valence_offset_eV": "The film's valence edge less the substrate's.", "conduction_offset_eV": "The film's conduction edge less the substrate's.", "work_of_separation_J_per_m2": "The energy to part the interface into two relaxed slabs, with the film still strained.", "shortest_distance_across_A": "The shortest distance between an atom of the substrate and one of the film.", "interface_dipole_eV": "How far joining raises the film's levels against the substrate's, from where a common vacuum level puts them."}, "search": ["the learned potential PET-MAD, with D3's dispersion, relaxed 32 placings, and has a work of separation of 2.07 J/m² for this one", "ScBO₃(10-11) is made neutral by a partly filled outer plane, and ends, before relaxing and in 2 cells of its face, in ScO₂, B₂O₂ at 1.2 Å, Sc₂O₂ at 2.1 Å, O₂ at 2.3 Å", "Si₂N₂O ends, before relaxing and in one cell of its face, in SiN, O at 0.6 Å, N at 1.2 Å, Si₂ at 1.6 Å"], "other_endings": [], "bonding": "shortest distance across 1.61 Å (N–B, the film's atom first); contacts within 1.17 times their covalent radii and 0.7 Å of both atoms' shortest: N–B 2.0 per nm² at 1.61 Å, Si–O 4.0 per nm² at 1.67–1.68 Å, N–Sc 2.0 per nm² at 2.12 Å", "structure": {"cell_A": [[4.764, 0.0, 0.0], [0.0, 10.535, 0.0], [0.0, 0.0, 51.2]], "symbols": "O O Sc B O B O O O Sc Sc O O B O B O O O Sc Sc O O B O B O O O Sc Sc O O B O B O O O Sc Sc O O B O B O O O Sc Sc O O B O B O O O Sc Sc O O B O B O O O Sc Sc O O B O B O O O Sc Sc O O B O B O O O Sc Sc O O B O B O Sc O O N Si O N Si Si N O Si N N Si O N Si Si N O Si N N Si O N Si Si N O Si N N Si O N Si Si N O Si N N Si O N Si Si N O Si N N Si O N Si Si N O Si N N Si O N Si Si N O Si N N Si O N Si Si N O Si N", "substrate_atoms": 100, "positions_from_the_learned_potential_A": [[1.51, 3.31, 6.93], [4.23, 5.88, 6.51], [2.42, 5.13, 6.93], [2.31, 2.34, 7.57], [3.59, 2.13, 7.25], [0.05, 6.62, 7.5], [1.43, 6.83, 7.43], [3.24, 4.45, 8.61], [0.8, 9.5, 8.44], [0.04, 2.99, 8.52], [2.35, 8.35, 8.69], [1.7, 1.79, 8.69], [4.11, 7.06, 8.6], [2.42, 4.71, 9.67], [1.06, 4.73, 9.5], [0.07, 9.89, 9.5], [3.44, 9.94, 9.46], [4.07, 2.25, 10.37], [1.69, 7.49, 10.4], [4.76, 6.23, 10.53], [2.39, 0.95, 10.49], [3.05, 5.05, 10.83], [0.7, 10.23, 10.7], [4.76, 2.55, 11.53], [1.38, 2.56, 11.52], [2.39, 7.81, 11.56], [3.76, 7.82, 11.51], [0.69, 5.4, 12.38], [3.07, 0.14, 12.38], [2.38, 4.13, 12.53], [0.0, 9.4, 12.53], [4.07, 2.86, 12.69], [1.69, 8.12, 12.69], [0.0, 5.72, 13.53], [3.38, 5.72, 13.53], [2.38, 0.45, 13.53], [1.0, 0.45, 13.53], [1.69, 3.31, 14.37], [4.07, 8.58, 14.37], [2.38, 7.3, 14.52], [0.0, 2.04, 14.52], [0.69, 6.03, 14.68], [3.07, 0.76, 14.68], [2.38, 3.62, 15.52], [3.76, 3.62, 15.52], [0.0, 8.89, 15.52], [1.38, 8.89, 15.52], [3.07, 6.48, 16.36], [0.69, 1.21, 16.36], [0.0, 5.21, 16.52], [2.38, 10.47, 16.52], [1.69, 3.93, 16.67], [4.07, 9.2, 16.67], [2.38, 6.79, 17.51], [1.0, 6.79, 17.51], [0.0, 1.53, 17.51], [3.38, 1.53, 17.51], [4.07, 4.39, 18.35], [1.69, 9.65, 18.35], [0.0, 8.38, 18.51], [2.38, 3.11, 18.51], [3.07, 7.11, 18.66], [0.69, 1.84, 18.66], [0.0, 4.7, 19.5], [1.38, 4.7, 19.5], [2.38, 9.97, 19.5], [3.76, 9.97, 19.5], [0.69, 7.56, 20.34], [3.07, 2.29, 20.34], [2.38, 6.28, 20.5], [0.0, 1.02, 20.5], [4.07, 5.01, 20.66], [1.69, 10.28, 20.66], [0.03, 7.87, 21.51], [3.41, 7.87, 21.55], [2.35, 2.61, 21.44], [0.98, 2.62, 21.45], [1.65, 5.46, 22.26], [4.08, 0.19, 22.42], [2.45, 9.42, 22.66], [4.73, 4.22, 22.42], [0.72, 8.16, 22.69], [3.07, 2.94, 22.57], [2.28, 5.74, 23.45], [3.66, 5.8, 23.48], [4.76, 0.52, 23.59], [1.38, 0.42, 23.59], [3.15, 8.71, 24.64], [0.78, 3.26, 24.06], [4.7, 7.34, 24.49], [2.49, 2.02, 24.26], [1.5, 5.9, 24.57], [4.11, 0.99, 24.67], [2.77, 8.3, 26.01], [1.23, 8.38, 26.09], [0.07, 3.52, 25.17], [3.49, 3.68, 25.17], [2.53, 5.12, 26.29], [3.38, 6.91, 26.13], [0.84, 3.7, 26.32], [1.01, 10.07, 44.69], [2.51, 10.44, 44.27], [3.09, 1.39, 44.15], [3.42, 9.26, 43.51], [0.35, 9.49, 43.27], [2.7, 2.52, 43.01], [1.03, 7.97, 42.72], [0.57, 0.05, 42.05], [0.31, 1.6, 41.6], [3.41, 1.99, 41.54], [1.03, 1.81, 40.05], [2.69, 2.18, 39.99], [2.97, 8.96, 39.48], [3.41, 1.06, 38.89], [0.32, 1.29, 38.58], [2.7, 10.12, 38.37], [1.03, 10.35, 38.05], [0.59, 2.45, 37.47], [0.31, 9.23, 36.95], [3.41, 9.61, 36.89], [1.03, 9.42, 35.4], [2.7, 9.8, 35.34], [2.97, 0.78, 34.82], [3.41, 8.68, 34.23], [0.32, 8.91, 33.92], [2.7, 1.94, 33.71], [1.03, 2.17, 33.4], [0.59, 10.07, 32.81], [0.32, 1.04, 32.28], [3.41, 1.38, 32.23], [1.04, 1.12, 30.72], [2.7, 1.53, 30.66], [2.96, 8.42, 29.99], [3.42, 0.47, 29.47], [0.33, 0.67, 29.2], [2.73, 9.55, 28.78], [1.05, 9.79, 28.52], [0.63, 1.93, 28.2], [0.34, 8.6, 27.49], [3.45, 9.04, 27.28], [1.01, 4.8, 44.69], [2.51, 5.17, 44.27], [3.09, 6.65, 44.15], [3.42, 4.0, 43.51], [0.35, 4.22, 43.27], [2.7, 7.79, 43.01], [1.03, 2.71, 42.72], [0.57, 5.32, 42.05], [0.31, 6.86, 41.6], [3.41, 7.25, 41.54], [1.03, 7.08, 40.05], [2.69, 7.45, 39.99], [2.97, 3.7, 39.48], [3.41, 6.33, 38.89], [0.32, 6.56, 38.58], [2.7, 4.85, 38.37], [1.03, 5.08, 38.05], [0.59, 7.72, 37.47], [0.31, 3.97, 36.95], [3.41, 4.35, 36.89], [1.03, 4.15, 35.4], [2.7, 4.53, 35.34], [2.97, 6.05, 34.82], [3.41, 3.41, 34.23], [0.32, 3.64, 33.92], [2.7, 7.21, 33.71], [1.03, 7.44, 33.4], [0.59, 4.8, 32.81], [0.31, 6.33, 32.3], [3.42, 6.77, 32.23], [1.04, 6.58, 30.78], [2.69, 6.98, 30.68], [2.91, 3.11, 30.32], [3.42, 5.78, 29.7], [0.3, 6.04, 29.34], [2.7, 4.29, 29.23], [1.06, 4.58, 28.84], [0.61, 7.14, 28.19], [0.22, 3.45, 27.86], [3.39, 3.88, 27.77]], "relaxed_positions_A": [[1.51, 3.31, 6.93], [4.23, 5.88, 6.51], [2.42, 5.13, 6.93], [2.31, 2.34, 7.57], [3.59, 2.13, 7.25], [0.05, 6.62, 7.5], [1.43, 6.83, 7.43], [3.24, 4.45, 8.61], [0.8, 9.5, 8.44], [0.04, 2.99, 8.52], [2.35, 8.35, 8.69], [1.7, 1.79, 8.69], [4.11, 7.06, 8.6], [2.42, 4.71, 9.67], [1.06, 4.73, 9.5], [0.07, 9.89, 9.5], [3.44, 9.94, 9.46], [4.07, 2.25, 10.37], [1.69, 7.49, 10.4], [4.76, 6.23, 10.53], [2.39, 0.95, 10.49], [3.05, 5.05, 10.83], [0.7, 10.23, 10.7], [4.76, 2.55, 11.53], [1.38, 2.56, 11.52], [2.39, 7.81, 11.56], [3.76, 7.82, 11.51], [0.69, 5.4, 12.38], [3.07, 0.14, 12.38], [2.38, 4.13, 12.53], [0.0, 9.4, 12.53], [4.07, 2.86, 12.69], [1.69, 8.12, 12.69], [0.0, 5.72, 13.53], [3.38, 5.72, 13.53], [2.38, 0.45, 13.53], [1.0, 0.45, 13.53], [1.69, 3.31, 14.37], [4.07, 8.58, 14.37], [2.38, 7.3, 14.52], [0.0, 2.04, 14.52], [0.69, 6.03, 14.68], [3.07, 0.76, 14.68], [2.38, 3.62, 15.52], [3.76, 3.62, 15.52], [0.0, 8.89, 15.52], [1.38, 8.89, 15.52], [3.07, 6.48, 16.36], [0.69, 1.21, 16.36], [0.0, 5.21, 16.52], [2.38, 10.47, 16.52], [1.69, 3.93, 16.67], [4.07, 9.2, 16.67], [2.38, 6.79, 17.51], [1.0, 6.79, 17.51], [0.0, 1.53, 17.51], [3.38, 1.53, 17.51], [4.07, 4.39, 18.35], [1.69, 9.65, 18.35], [0.0, 8.38, 18.51], [2.38, 3.11, 18.51], [3.07, 7.11, 18.66], [0.69, 1.84, 18.66], [0.0, 4.7, 19.5], [1.38, 4.7, 19.5], [2.38, 9.97, 19.5], [3.76, 9.97, 19.5], [0.69, 7.56, 20.34], [3.07, 2.29, 20.34], [2.38, 6.28, 20.5], [0.0, 1.02, 20.5], [4.07, 5.01, 20.66], [1.69, 10.28, 20.66], [0.02, 7.88, 21.51], [3.41, 7.87, 21.54], [2.35, 2.61, 21.45], [0.98, 2.62, 21.44], [1.65, 5.45, 22.26], [4.09, 0.19, 22.41], [2.46, 9.42, 22.68], [4.71, 4.22, 22.43], [0.72, 8.17, 22.69], [3.06, 2.92, 22.58], [2.28, 5.73, 23.45], [3.65, 5.81, 23.48], [4.76, 0.53, 23.58], [1.39, 0.43, 23.59], [3.15, 8.7, 24.62], [0.78, 3.26, 24.05], [4.7, 7.33, 24.49], [2.48, 2.03, 24.3], [1.5, 5.88, 24.58], [4.11, 0.99, 24.66], [2.78, 8.31, 26.01], [1.24, 8.37, 26.07], [0.08, 3.53, 25.16], [3.5, 3.71, 25.16], [2.53, 5.12, 26.3], [3.38, 6.91, 26.12], [0.85, 3.7, 26.31], [1.02, 10.06, 44.69], [2.52, 10.43, 44.27], [3.11, 1.38, 44.15], [3.44, 9.25, 43.5], [0.36, 9.48, 43.27], [2.71, 2.51, 43.01], [1.04, 7.97, 42.72], [0.58, 0.04, 42.05], [0.33, 1.59, 41.6], [3.43, 1.98, 41.54], [1.04, 1.8, 40.05], [2.71, 2.17, 39.99], [2.99, 8.96, 39.48], [3.43, 1.05, 38.89], [0.33, 1.28, 38.58], [2.71, 10.11, 38.37], [1.04, 10.34, 38.05], [0.6, 2.44, 37.47], [0.33, 9.23, 36.95], [3.43, 9.61, 36.89], [1.05, 9.41, 35.4], [2.71, 9.79, 35.34], [2.99, 0.77, 34.82], [3.43, 8.67, 34.23], [0.33, 8.9, 33.92], [2.71, 1.93, 33.71], [1.04, 2.16, 33.4], [0.6, 10.06, 32.81], [0.33, 1.03, 32.28], [3.42, 1.37, 32.22], [1.05, 1.12, 30.71], [2.71, 1.52, 30.66], [2.98, 8.42, 29.98], [3.43, 0.48, 29.46], [0.35, 0.67, 29.19], [2.75, 9.54, 28.78], [1.06, 9.79, 28.51], [0.66, 1.91, 28.18], [0.35, 8.6, 27.47], [3.46, 9.04, 27.27], [1.02, 4.8, 44.69], [2.52, 5.16, 44.27], [3.11, 6.65, 44.15], [3.44, 3.99, 43.5], [0.36, 4.21, 43.27], [2.71, 7.78, 43.01], [1.04, 2.7, 42.72], [0.58, 5.31, 42.05], [0.33, 6.85, 41.6], [3.43, 7.25, 41.54], [1.04, 7.07, 40.05], [2.71, 7.44, 39.99], [2.99, 3.69, 39.48], [3.43, 6.32, 38.89], [0.33, 6.55, 38.58], [2.71, 4.85, 38.37], [1.04, 5.07, 38.05], [0.6, 7.71, 37.47], [0.33, 3.96, 36.95], [3.43, 4.34, 36.89], [1.05, 4.14, 35.4], [2.71, 4.52, 35.34], [2.99, 6.04, 34.82], [3.43, 3.41, 34.23], [0.33, 3.64, 33.92], [2.71, 7.2, 33.71], [1.04, 7.43, 33.4], [0.6, 4.79, 32.81], [0.33, 6.32, 32.3], [3.44, 6.76, 32.22], [1.06, 6.57, 30.77], [2.71, 6.98, 30.67], [2.93, 3.1, 30.32], [3.44, 5.78, 29.67], [0.32, 6.04, 29.32], [2.72, 4.28, 29.23], [1.08, 4.57, 28.82], [0.63, 7.12, 28.16], [0.24, 3.43, 27.85], [3.41, 3.86, 27.76]], "largest_force_eV_per_A": 0.074}, "notes_on_the_results": {"warnings": ["ScBO₃'s bare levels, and so the dipole, are those of its partly filled plane, and may be far from a real surface's. So may the line-up, where the crystals hardly bond.", "The joined cell has rearranged, moving an atom of O in ScBO₃ by 2.4 Å, and another search could end elsewhere.", "Alone, the slab of ScBO₃ has rearranged, moving an atom of O by 2.2 Å, much as in the joined cell. Its bare levels are that slab's, and the work is measured against it."]}, "run_times": ["structure search with the learned potential PET-MAD and D3 (180 atoms): 830 s on 16 vCPUs (AMD EPYC).", "r²SCAN+rVV10 potentials and edges of a bulk crystal in our DFT code, 2 runs (10 atoms): 5 to 12 s each on 16 vCPUs (AMD EPYC).", "HSE06 band edges of a bulk crystal in our DFT code, 2 runs (10 atoms): 7 to 11 s each on 16 vCPUs (AMD EPYC, Intel Xeon).", "r²SCAN+rVV10 relaxation of a slab in our DFT code, 3 runs (80 to 180 atoms): 60 to 522 s each on 16 vCPUs (Intel Xeon).", "r²SCAN+rVV10 single point of a slab in our DFT code, 3 runs (80 to 180 atoms): 36 to 252 s each on 16 vCPUs (Intel Xeon)."]}